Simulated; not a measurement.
{"property": "how strain changes a point defect's energies", "host": "SiGe ordered as zinc blende", "formula": "SiGe", "defect": "Ga on a site of Si paired with P on a site of Ge", "symbol": "Ga_Si–P_Ge", "method": "Plane-wave PAW DFT, in a supercell of 256 sites with one k-point away from Γ, Gaussian smearing of 0.01 eV and no symmetry, at 0 K and without vibrations, dispersion or spin–orbit coupling. Each charge starts from its own lowest site, structure and spin, which a search of many sites, rebonded shapes and random moves had found in r²SCAN and HSE06, without strain and with an older build. HSE06 relaxed the atoms to 0.005 eV/Å without strain, and to 0.01 at each strain of the series. DD-r²SCAN and r²SCAN each moved the atoms again, without strain. Each method has its own lattice and elastic constants, and its cutoff's middle is 390 eV in HSE06, 450 eV in DD-r²SCAN and 450 eV in r²SCAN. DD-r²SCAN is a dielectric-dependent global hybrid on r²SCAN, whose 7.7% of exact exchange is the inverse of r²SCAN's optical permittivity. G₀W₀ gives only the slope of the host's gap, on r²SCAN's orbitals and lattice and among 6×6×6 k-points. Each relaxed cell was searched for lower electronic states. A strained one starts from the unstrained structure and magnetic order, so another form may come lower under strain. Dipoles come from the stress less the perfect supercell's, averaged over the defect's own symmetry.", "known_error": "Against measurements, and as a share of their mean size, HSE06 missed the volumes of 12 dopants in Si, Ge, GaAs and diamond by 20% on average, the pressure shifts of 16 levels in Si, Ge, GaAs and InP by 19%, and the traceless dipoles of 6 defects in Si and diamond by 26%, with every clear sign right. Most of those levels' shifts are largely the band's own. No other host was checked, and so no oxide or nitride.", "definitions": "Strain and stress are positive in tension. The conventional cell's a lies along x and its b in the plane of x and y, and tensors are listed as xx, yy, zz, yz, xz and xy. The elastic dipole is minus the formation energy's slope in the strain, with the atoms' chemical potentials fixed. The relaxation volume is that energy's slope in the pressure, where 1 Å³ is 6.24 meV/GPa. It's the crystal's change of volume at a fixed number of sites. An atom's listed neighbours are only its nearest, and may leave out bonds that are over about a tenth longer. Under biaxial strain the crystal is a film on the named plane with a free face, and under uniaxial stress a bar along the named direction with free sides, both by linear elasticity. Slopes are for the printed orientation under each equivalent plane or direction. The series takes at each sign the one that lowers the energy most, as if the defect could turn.", "notes": [], "host_crystal": {"space_group": "F-43m", "a_b_c_Å": {"HSE06": [5.551, 5.551, 5.551], "DD-r²SCAN": [5.539, 5.539, 5.539], "r²SCAN": [5.547, 5.547, 5.547]}, "volume_per_atom_Å3": {"HSE06": 21.38, "DD-r²SCAN": 21.24, "r²SCAN": 21.33}, "bulk_modulus_GPa": {"HSE06": 85, "DD-r²SCAN": 87, "r²SCAN": 84}, "elastic_constants_in_HSE06_GPa": {"C11": 150, "C12": 53, "C44": 76}, "band_gap_eV": {"HSE06": 1.1, "DD-r²SCAN": 1.08, "r²SCAN": 0.77}, "gap_under_pressure_meV_per_GPa": {"HSE06": -17.6, "DD-r²SCAN": -16.5, "r²SCAN": -17.5, "G₀W₀": -11.4}}, "states": [{"charge": 0, "net_spin_μB": 0, "structure_in_HSE06": {"point_group_within_0.04_Å": "3m", "in_words": "One P has 3 Si at 2.33 Å and 1 Ga at 2.44 Å, and lies on a site of Ge, which in the perfect crystal has 4 neighbours at a mean 2.40 Å. One Ga has 3 Ge at 2.43 Å and 1 P at 2.44 Å, and lies on a site of Si, which in the perfect crystal has 4 neighbours at a mean 2.40 Å.", "nearest_atoms_Å": ["P -0.70 0.70 -0.70", "Ga 0.70 -0.70 0.70", "Si -2.04 -0.67 -2.04", "Si -2.04 2.04 0.67", "Si 0.67 2.04 -2.04", "Ge 2.11 -2.11 -0.70", "Ge -0.70 -2.11 2.11", "Ge 2.11 0.70 2.11"]}, "Bader_charges_and_volumes_in_HSE06": "P -1.48 e and 27.6 Å³; Ga +0.51 e and 17.9 Å³; the perfect host's Ge -0.29 e and 23.2 Å³; the perfect host's Si +0.29 e and 19.6 Å³", "elastic_dipole_eV": {"HSE06": [-1.3, -1.3, -1.3, -0.1, 0.1, -0.1], "DD-r²SCAN": [-1.4, -1.4, -1.4, -0.1, 0.1, -0.1], "r²SCAN": [-1.4, -1.4, -1.4, -0.1, 0.1, -0.1]}, "relaxation_volume_Å3": {"HSE06": -2.4, "DD-r²SCAN": -2.5, "r²SCAN": -2.6}, "slopes_of_the_formation_energy": {"meV_per_%_of_biaxial_strain": {"(0 0 1), (0 1 0), (1 0 0)": {"HSE06": 16, "DD-r²SCAN": 18, "r²SCAN": 18}}, "meV_per_%_of_strain_under_uniaxial_stress": {"[1 1 0], [1 0 -1], [0 1 1]": {"HSE06": 9, "DD-r²SCAN": 9, "r²SCAN": 9}, "[1 -1 0], [0 1 -1], [1 0 1]": {"HSE06": 7, "DD-r²SCAN": 8, "r²SCAN": 8}}}}], "agreement_of_the_methods": "Each of the defect's volumes and slopes has 3 methods. Of the 3 that aren't close to zero, they agree on every sign, and their range is a median 7% of the largest size.", "series_in_HSE06": {"hydrostatic_pressure": {"volume_change_%": [-1.5, 0.0, 1.5], "pressure_GPa": [1.32, 0.0, -1.23], "band_gap_eV": [1.074, 1.096, 1.118], "charge_0": {"change_in_formation_energy_meV": [-20, 0, 18], "mean_distance_from_P_to_its_3_nearest_Si_Å": [2.316, 2.328, 2.339], "mean_distance_from_Ga_to_its_3_nearest_Ge_Å": [2.422, 2.434, 2.446]}}, "biaxial_strain_on_(0 0 1)_unless_another_is_named": {"strain_%": [-2.0, -1.0, 0.0, 1.0, 2.0], "stress_GPa": [-3.53, -1.71, 0.0, 1.6, 3.09], "volume_change_per_unit_strain": 1.29, "band_gap_eV": [0.855, 0.977, 1.096, 0.923, 0.755], "charge_0": {"change_in_formation_energy_meV": [-39, -18, 0, 15, 26], "mean_distance_from_P_to_its_3_nearest_Si_Å": [2.308, 2.318, 2.328, 2.338, 2.348], "mean_distance_from_Ga_to_its_3_nearest_Ge_Å": [2.414, 2.424, 2.434, 2.445, 2.456]}}, "uniaxial_stress_along_[1 1 0]_unless_another_is_named": {"strain_%": [-1.0, 0.0, 1.0], "stress_GPa": [-1.62, 0.0, 1.55], "volume_change_per_unit_strain": 0.62, "band_gap_eV": [0.991, 1.096, 1.006], "charge_0": {"direction": ["[1 1 0]", null, "[1 -1 0]"], "change_in_formation_energy_meV": [-10, 0, 6], "mean_distance_from_P_to_its_3_nearest_Si_Å": [2.321, 2.328, 2.331], "mean_distance_from_Ga_to_its_3_nearest_Ge_Å": [2.428, 2.434, 2.438]}}}, "run_times": ["HSE06 relaxation and search for lower states of the perfect supercell, in the DFT code (256 atoms): 55 s on one H200.", "HSE06 relaxation and search for lower states, in the DFT code (256 atoms): 3,089 s on 32 vCPUs (AMD EPYC 9755).", "HSE06 relaxations and searches for lower states under strain of the perfect supercell, in the DFT code, 4 runs (256 atoms): 92 to 180 s each on one H200.", "HSE06 relaxations and searches for lower states under strain, in the DFT code (256 atoms): 10,398 s on 32 vCPUs (AMD EPYC).", "DD-r²SCAN relaxation and search for lower states of the perfect supercell, in the DFT code (256 atoms): 74 s on one H200.", "DD-r²SCAN relaxation and search for lower states, in the DFT code (256 atoms): 83 s on one H100.", "r²SCAN relaxation and search for lower states of the perfect supercell, in the DFT code (256 atoms): 131 s on 32 vCPUs (AMD EPYC).", "r²SCAN relaxation and search for lower states, in the DFT code (256 atoms): 144 s on 32 vCPUs (AMD EPYC)."]}